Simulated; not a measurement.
{"series": "Wet etching by H₃O⁺ (hydrolysis), with 1 further water molecule: M(OH)₂(H₂O)–AsH₂", "what_changes": "the element M", "about": "These values are gathered from the members' own records, and the series may have further members that aren't given here. A pair of members is compared in the methods that have both. The methods disagree on it if two put it in opposite orders, each by more than any stated margin, and it's otherwise too close to tell if one is within that margin. Signs are counted likewise. A percentage is null where the mean size is within the margin. Agreement between methods doesn't show that they're right.", "quantities": [{"quantity": "the free-energy barrier at 25 °C, in kJ/mol, as the largest rise from the separate reactants, their complex or an intermediate", "methods_and_checks": ["Each cluster is a free molecule, whose name gives the bond that breaks after a dash, or as atoms 1 and 2 of its SMILES, and one step's rate isn't a film's etch rate. The functionals' values are def2-TZVPD single points by PySCF 2.15.1, in SMD water unless another continuum is named, on B3LYP-D4's structures, which a learned potential proposed, and with B3LYP-D4's vibrations. Any CCSD(T) is Psi4 1.11's DLPNO, with MP2's correction to the basis limit and ωB97M-V's solvation. The separate reactants are the cluster alone, and the etchant with its waters, each at 1 mol/L but for water, which is pure. Every method's barrier is along the path whose top is the lowest found by ωB97M-V, though it may start from a minimum beside that path, and every method's highest free energy is on that same path, which needn't be the lowest by the other methods. These calculations missed their check against measurements. ωB97M-V's barriers are 13 kJ/mol (17%) off on average for molecules in water, and order 49 of 53 clearly different pairs rightly, but its differences are about as far off as the measured ones are large. Against films' etch rates it's 27 kJ/mol (30%) off for Si, Ge and their compounds, and 44 (54%) too low for metals' oxides. It orders only 24 of 35 clear pairs of films rightly, and wrongly makes nitride faster than silica in dilute HF, and Ge slower than Si in H₂O₂.", "A metal starts with at most four neighbours here, fewer than it has in many solids, and so may react far more easily than its film. Its levels include its uptake of water, which is taken to be fast, so they aren't like for like with a nonmetal's. It can take up only the case's own few waters, which it shares with any second metal, so it may still have too few.", "The continuum alone hydrates a small ion too weakly, so with few waters the separate reactants lie too high, by tens of kJ/mol where there are none, and the levels above them are too low. The barrier can still be much higher, with so little water to carry a proton or hydrate the group that leaves.", "Water's own path also runs in such a bath, so a barrier above water's doesn't mean that this etchant slows the step."], "members": [{"member": "Ga(OH)₂(H₂O)–AsH₂", "note": "Hydrolysis. Its record lists a doubt.", "ωB97M-V": 73.1, "PBE0-D3(BJ)": 61.7, "r²SCAN-D4": 61.0, "LC-ωPBE-D3(BJ)": 54.4, "ωB97M-V in C-PCM": 86.7}, {"member": "In(OH)₂(H₂O)–AsH₂", "note": "Hydrolysis.", "ωB97M-V": 115.9, "PBE0-D3(BJ)": 92.2, "r²SCAN-D4": 99.7, "LC-ωPBE-D3(BJ)": 96.0, "ωB97M-V in C-PCM": 142.1}], "agreement": {"margin": 4.0, "all methods": {"on_each_member's_sign": {"agree": 2, "disagree": 0}, "on_each_pair's_order": {"agree": 1, "disagree": 0}}, "PBE0-D3(BJ) against ωB97M-V": {"on_each_member's_sign": {"agree": 2, "disagree": 0}, "on_each_pair's_order": {"agree": 1, "disagree": 0}, "mean_difference": -17.5, "mean_absolute_difference_as_percent_of_the_mean_size": 18.6, "mean_absolute_difference_in_changes_between_members_as_percent_of_their_mean_size": 28.7}, "r²SCAN-D4 against ωB97M-V": {"on_each_member's_sign": {"agree": 2, "disagree": 0}, "on_each_pair's_order": {"agree": 1, "disagree": 0}, "mean_difference": -14.1, "mean_absolute_difference_as_percent_of_the_mean_size": 15.0, "mean_absolute_difference_in_changes_between_members_as_percent_of_their_mean_size": 9.6}, "LC-ωPBE-D3(BJ) against ωB97M-V": {"on_each_member's_sign": {"agree": 2, "disagree": 0}, "on_each_pair's_order": {"agree": 1, "disagree": 0}, "mean_difference": -19.3, "mean_absolute_difference_as_percent_of_the_mean_size": 20.4, "mean_absolute_difference_in_changes_between_members_as_percent_of_their_mean_size": 2.8}, "ωB97M-V in C-PCM against ωB97M-V": {"on_each_member's_sign": {"agree": 2, "disagree": 0}, "on_each_pair's_order": {"agree": 1, "disagree": 0}, "mean_difference": 19.9, "mean_absolute_difference_as_percent_of_the_mean_size": 21.1, "mean_absolute_difference_in_changes_between_members_as_percent_of_their_mean_size": 29.4}}}, {"quantity": "the path's highest free energy above the separate reactants at 25 °C, in kJ/mol", "methods_and_checks": ["Each cluster is a free molecule, whose name gives the bond that breaks after a dash, or as atoms 1 and 2 of its SMILES, and one step's rate isn't a film's etch rate. The functionals' values are def2-TZVPD single points by PySCF 2.15.1, in SMD water unless another continuum is named, on B3LYP-D4's structures, which a learned potential proposed, and with B3LYP-D4's vibrations. Any CCSD(T) is Psi4 1.11's DLPNO, with MP2's correction to the basis limit and ωB97M-V's solvation. The separate reactants are the cluster alone, and the etchant with its waters, each at 1 mol/L but for water, which is pure. Every method's barrier is along the path whose top is the lowest found by ωB97M-V, though it may start from a minimum beside that path, and every method's highest free energy is on that same path, which needn't be the lowest by the other methods. These calculations missed their check against measurements. ωB97M-V's barriers are 13 kJ/mol (17%) off on average for molecules in water, and order 49 of 53 clearly different pairs rightly, but its differences are about as far off as the measured ones are large. Against films' etch rates it's 27 kJ/mol (30%) off for Si, Ge and their compounds, and 44 (54%) too low for metals' oxides. It orders only 24 of 35 clear pairs of films rightly, and wrongly makes nitride faster than silica in dilute HF, and Ge slower than Si in H₂O₂.", "A metal starts with at most four neighbours here, fewer than it has in many solids, and so may react far more easily than its film. Its levels include its uptake of water, which is taken to be fast, so they aren't like for like with a nonmetal's. It can take up only the case's own few waters, which it shares with any second metal, so it may still have too few.", "The continuum alone hydrates a small ion too weakly, so with few waters the separate reactants lie too high, by tens of kJ/mol where there are none, and the levels above them are too low. The barrier can still be much higher, with so little water to carry a proton or hydrate the group that leaves.", "Water's own path also runs in such a bath, so a barrier above water's doesn't mean that this etchant slows the step."], "members": [{"member": "Ga(OH)₂(H₂O)–AsH₂", "ωB97M-V": 48.4, "PBE0-D3(BJ)": 35.1, "r²SCAN-D4": 38.0, "LC-ωPBE-D3(BJ)": 35.8, "ωB97M-V in C-PCM": 51.3}, {"member": "In(OH)₂(H₂O)–AsH₂", "ωB97M-V": 56.2, "PBE0-D3(BJ)": 43.5, "r²SCAN-D4": 45.8, "LC-ωPBE-D3(BJ)": 42.9, "ωB97M-V in C-PCM": 60.7}], "agreement": {"margin": 4.0, "all methods": {"on_each_member's_sign": {"agree": 2, "disagree": 0}, "on_each_pair's_order": {"agree": 1, "disagree": 0}}, "PBE0-D3(BJ) against ωB97M-V": {"on_each_member's_sign": {"agree": 2, "disagree": 0}, "on_each_pair's_order": {"agree": 1, "disagree": 0}, "mean_difference": -13.0, "mean_absolute_difference_as_percent_of_the_mean_size": 24.9, "mean_absolute_difference_in_changes_between_members_as_percent_of_their_mean_size": 7.7}, "r²SCAN-D4 against ωB97M-V": {"on_each_member's_sign": {"agree": 2, "disagree": 0}, "on_each_pair's_order": {"agree": 1, "disagree": 0}, "mean_difference": -10.4, "mean_absolute_difference_as_percent_of_the_mean_size": 19.9, "mean_absolute_difference_in_changes_between_members_as_percent_of_their_mean_size": 0.0}, "LC-ωPBE-D3(BJ) against ωB97M-V": {"on_each_member's_sign": {"agree": 2, "disagree": 0}, "on_each_pair's_order": {"agree": 1, "disagree": 0}, "mean_difference": -13.0, "mean_absolute_difference_as_percent_of_the_mean_size": 24.8, "mean_absolute_difference_in_changes_between_members_as_percent_of_their_mean_size": 9.0}, "ωB97M-V in C-PCM against ωB97M-V": {"on_each_member's_sign": {"agree": 2, "disagree": 0}, "on_each_pair's_order": {"agree": 1, "disagree": 0}, "mean_difference": 3.7, "mean_absolute_difference_as_percent_of_the_mean_size": 7.1, "mean_absolute_difference_in_changes_between_members_as_percent_of_their_mean_size": 20.5}}}]}